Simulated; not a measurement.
{"property": "segregation of a dopant, solute or vacancy to a planar fault", "host": "TiSi2", "host_structure": "C54", "fault": "stacking fault on (0 0 1), with a shift of 1/4[1 1 0]", "guest": "Ga on a site of Ti", "series": ["Guests on sites of Ti at the stacking fault on (0 0 1), with a shift of 1/4[1 1 0] in C54 TiSi2"], "definition": "A segregation energy is that of the cell with the guest at a site, less that with it at the reference, 11.8 Å from the fault's middle. A negative one means that the fault binds the guest.", "method": "r²SCAN, with plane waves and PAW, in a fixed periodic cell of 108 sites, in which the faults lie 26 Å apart and the guest 8.2 Å from its images. The learned potential PET-MAD, which knows no charge, relaxed 15 starts, with the guest or its neighbours pushed off each site. r²SCAN relaxed every atom, from each ideal site, keeping each start's symmetry. The plane waves faded out smoothly about a cutoff of 360 eV, with Gaussian smearing of 0.2 eV, and energies are taken to zero width. It was relaxed on 3×3×1 k-points, and its energy is on 9×9×2. The DFT code's search for lower electronic states ran on each final structure, on the coarser mesh, and included magnetic ones. PBEsol and RPBE repeated the main sites as single points on r²SCAN's structures, at 330 and 330 eV. The structures were scaled by 0.996 for PBEsol and 1.011 for RPBE, which brings the pure host to that functional's own volume. There is no spin–orbit coupling, and no vibration or temperature. Neighbours are listed out to 3.07 Å, or to 1.22 times the nearest one's distance if that is more.", "known_errors": "These segregation energies haven't been checked against measurements. Wider or longer cells, or denser k-meshes, moved the energies of ten substitutional solutes in nonmagnetic elemental metals by 0.005 eV (5%) on average, and at most by 0.02. Larger cells weren't tried in compounds. A search with three times the starts and no symmetry changed one of 13 cases drawn at random, none of them an interstitial, by over 0.01 eV. That was Ni in TiN, by 0.06, which can leave its site in several directions. A metal's expansion is an estimate, corrected by the finer mesh's stress and a guessed stiffness, and can differ by 0.05 Å from its relaxed structure's.", "segregation_energy_on_the_site_nearest_the_fault's_middle_eV": {"r2SCAN": -0.285, "PBEsol": -0.285, "RPBE": -0.268}, "agreement": "The methods agree on the sign. They span 0.017, or 6% of their mean size.", "sites": [{"height_ang": 1.09, "segregation_energy_eV": {"r2SCAN": -0.285, "PBEsol": -0.285, "RPBE": -0.268}, "r2SCAN": {"without_the_guest": {"neighbours_ang": "2 Si at 2.551, 2 Si at 2.574, 2 Si at 2.710, 2 Si at 2.740, 2 Si at 2.804", "bader_charge_e": 1.25}, "neighbours_ang": "2 Si at 2.646, 2 Si at 2.652, 2 Si at 2.821, 2 Si at 2.841, 2 Si at 2.910, 2 Ti at 3.186, 1 Ti at 3.214, 1 Ti at 3.224", "move_off_the_site_ang": 0.04, "bader_charge_e": 0.27, "segregation_on_the_coarser_mesh_eV": -0.299}}, {"height_ang": 3.2, "segregation_energy_eV": {"r2SCAN": -0.228, "PBEsol": -0.221, "RPBE": -0.219}, "r2SCAN": {"without_the_guest": {"neighbours_ang": "2 Si at 2.562, 2 Si at 2.569, 2 Si at 2.720, 2 Si at 2.759, 2 Si at 2.775", "bader_charge_e": 1.25}, "neighbours_ang": "2 Si at 2.630, 2 Si at 2.670, 2 Si at 2.827, 1 Si at 2.852, 1 Si at 2.857, 1 Si at 2.878, 1 Si at 2.886, 1 Ti at 3.130, 1 Ti at 3.137", "move_off_the_site_ang": 0.05, "bader_charge_e": 0.27, "segregation_on_the_coarser_mesh_eV": -0.235}}, {"height_ang": 5.37, "segregation_energy_eV": {"r2SCAN": -0.208}, "r2SCAN": {"without_the_guest": {"neighbours_ang": "2 Si at 2.537, 2 Si at 2.558, 2 Si at 2.727, 2 Si at 2.740, 2 Si at 2.786", "bader_charge_e": 1.25}, "neighbours_ang": "2 Si at 2.618, 2 Si at 2.646, 2 Si at 2.829, 1 Si at 2.842, 1 Si at 2.851, 1 Si at 2.886, 1 Si at 2.894, 2 Ti at 3.158", "move_off_the_site_ang": 0.06, "bader_charge_e": 0.28, "segregation_on_the_coarser_mesh_eV": -0.221}}, {"height_ang": 9.62, "segregation_energy_eV": {"r2SCAN": -0.024}, "r2SCAN": {"without_the_guest": {"neighbours_ang": "4 Si at 2.545, 4 Si at 2.739, 2 Si at 2.775", "bader_charge_e": 1.25}, "neighbours_ang": "2 Si at 2.622, 2 Si at 2.627, 4 Si at 2.835, 1 Si at 2.876, 1 Si at 2.883, 2 Ti at 3.170, 2 Ti at 3.179", "move_off_the_site_ang": 0.01, "bader_charge_e": 0.3, "segregation_on_the_coarser_mesh_eV": -0.021}}, {"height_ang": 11.75, "role": "the reference", "stands_at_eV": 0.0, "r2SCAN": {"without_the_guest": {"neighbours_ang": "4 Si at 2.546, 4 Si at 2.738, 2 Si at 2.777", "bader_charge_e": 1.25}, "neighbours_ang": "4 Si at 2.624, 4 Si at 2.834, 1 Si at 2.875, 1 Si at 2.882, 1 Ti at 3.169, 2 Ti at 3.176, 1 Ti at 3.183", "move_off_the_site_ang": 0.0, "bader_charge_e": 0.3}}], "relaxation_volume_at_the_reference_from_the_cell's_pressure_r2SCAN_ang3": 3.2, "clean_fault_r2SCAN": {"energy_mJ_per_m2": 186, "expansion_along_the_normal_ang": 0.08, "volume_for_each_site_ang3": 14.01}, "perfect_crystal_r2SCAN": {"space_group": "Fddd (70)", "unstrained_cell_to_which_the_indices_refer": {"a_ang": 8.228, "b_ang": 4.778, "c_ang": 8.523, "alpha": 90.0, "beta": 90.0, "gamma": 90.0}, "bulk_modulus_at_fixed_shape_and_sites_GPa": 151}, "structures_r2SCAN": {"about": "The atoms are those nearest the guest, in Å from it, with z along the fault's normal.", "cell_ang": [[7.115, 4.132, 0.0], [-7.157, 4.132, 0.0], [-1.179, -2.066, 25.653]], "at_a_height_of_1.09_ang": ["Ga 0.000 0.000 0.000", "Si -1.181 -0.795 -2.230", "Si 1.189 0.788 -2.230", "Si 1.276 -0.675 2.226", "Si -1.277 0.677 2.225", "Si 2.442 -1.413 -0.016", "Si -2.441 1.414 -0.014", "Si 2.472 1.399 0.023", "Si -2.473 -1.401 0.024", "Si -0.043 2.908 0.009", "Si 0.045 -2.912 0.011", "Ti 1.175 2.041 2.143", "Ti -1.178 -2.044 2.143", "Ti -1.185 2.054 -2.169", "Ti 1.194 -2.064 -2.170", "Si 1.193 3.386 -2.140", "Si 3.522 0.691 2.160", "Si -3.523 -0.690 2.160", "Si 1.167 -3.433 2.168", "Si -3.598 0.723 -2.159", "Si 3.607 -0.729 -2.159", "Si -1.132 -0.670 4.325", "Si 1.133 0.669 4.325", "Si 0.025 1.380 -4.329", "Si -0.014 -1.388 -4.328", "Ti 3.562 2.061 -2.162", "Ti 3.577 -2.067 2.146"], "at_the_reference": ["Ga 0.000 0.000 0.000", "Si -1.268 0.666 -2.198", "Si -0.052 -1.431 2.200", "Si 0.055 1.432 2.198", "Si 1.275 -0.661 -2.198", "Si 0.043 -2.832 -0.024", "Si -2.440 1.439 0.031", "Si 2.444 -1.437 0.031", "Si -0.038 2.835 -0.024", "Si -2.486 -1.443 0.003", "Si 2.493 1.445 0.003", "Ti -1.168 -2.038 -2.127", "Ti 1.177 2.044 -2.126", "Ti -2.352 -0.005 2.136", "Ti 2.360 0.008 2.137", "Si -3.513 -0.664 -2.130", "Si -2.318 -2.723 2.133", "Si 3.520 0.669 -2.132", "Si -1.190 3.467 -2.149", "Si 2.423 -2.753 2.151", "Si -1.140 -0.665 -4.289", "Si 1.146 0.674 -4.288", "Si 1.152 0.664 4.295", "Si -1.148 -0.667 4.296", "Ti -3.574 2.070 -2.123", "Ti 0.024 -4.130 2.131"]}, "run_times": ["r²SCAN relaxation of the perfect crystal, in the DFT code (6 atoms): 77 s on 8 vCPUs (AMD EPYC).", "a search of a boundary's structures on the learned potential PET-MAD (36 atoms): 45 s on 16 vCPUs (AMD EPYC).", "r²SCAN relaxation of a fault, with single points of it and of the perfect crystal, in the DFT code (36 atoms): 435 s on 16 vCPUs (AMD EPYC).", "a search of a guest's sites and forms on the learned potential PET-MAD (108 atoms): 45 s on 16 vCPUs (AMD EPYC).", "r²SCAN runs of the wide cell without a guest, in the DFT code, 2 runs (108 atoms): 273 to 497 s each on 16 vCPUs (AMD EPYC, Intel Xeon).", "r²SCAN relaxation and single point of a guest at one site, in the DFT code, 5 runs (108 atoms): 485 to 946 s each on 16 vCPUs (AMD EPYC, Intel Xeon).", "PBEsol search for the perfect crystal's volume, in the DFT code (6 atoms): 32 s on 8 vCPUs (AMD EPYC).", "PBEsol single points on r²SCAN's structures, in the DFT code, 3 runs (108 atoms): 335 to 792 s each on 16 vCPUs (Intel Xeon, Intel Xeon 6975P-C).", "RPBE search for the perfect crystal's volume, in the DFT code (6 atoms): 28 s on 8 vCPUs (AMD EPYC).", "RPBE single points on r²SCAN's structures, in the DFT code, 3 runs (108 atoms): 303 to 359 s each on 16 vCPUs (Intel Xeon, Intel Xeon 6975P-C)."]}